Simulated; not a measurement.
{"series": "Diffusion of Pt along the Σ3 (112)[1-10] symmetric tilt boundary of metals", "what_changes": "the host", "about": "These values are gathered from the members' own records, and the series may have further members that aren't given here. A pair of members is compared in the methods that have both. The methods disagree on it if two put it in opposite orders, each by more than any stated margin, and it's otherwise too close to tell if one is within that margin. Signs are counted likewise. A percentage is null where the mean size is within the margin. Agreement between methods doesn't show that they're right.", "quantities": [{"quantity": "activation energy in the easiest direction, in eV", "methods_and_checks": ["r²SCAN forms and saddles in the DFT code, from a learned potential's search, with the other methods as single points on those structures, scaled to their own lattices. They're at 0 K, with one defect in a small periodic cell. Each activation energy counts from the lowest state in its own cell, so a boundary that binds the mover can have a higher one than the crystal and still carry more. H, B, C, N and O were made to travel only as interstitials. This sort missed its lab check, of activation energies in metals. Differences between guests in one metal were off by 0.41 eV, or 148% of their measured size. Differences between metals' self-diffusion were off by 0.50 eV, or 54% of their measured size. Most guests' measurements are of the triple product, which includes segregation, and were compared with the route's top over the guest in the perfect crystal. The median of three of our higher-energy boundaries stood for a polycrystal. Each was taken in its easiest direction, though a real polycrystal needs the harder ones too."], "members": [{"member": "Cu (fcc)", "note": "For Pt in place of Cu, with one Cu vacancy, at the boundary: in this narrow cell it can travel through its periodic image, by a closed row of displaced atoms or by leaving a part of itself behind, which is no lone defect's route. Such forms, and the hops whose proposed paths do so, were set aside. For Pt as an interstitial, or on a site beside an interstitial Cu atom, at the boundary: in its lowest form the two sides have sheared by 0.6 Å, which one defect couldn't do to a wide boundary, so its energy depends on the cell's coverage.", "r²SCAN": 1.38, "PBEsol": 1.49, "RPBE": 1.2}, {"member": "Mo (bcc)", "r²SCAN": 3.87, "PBEsol": 3.76, "RPBE": 3.5}], "agreement": {"margin": 0.05, "all methods": {"on_each_member's_sign": {"agree": 2, "disagree": 0}, "on_each_pair's_order": {"agree": 1, "disagree": 0}}, "PBEsol against r²SCAN": {"on_each_member's_sign": {"agree": 2, "disagree": 0}, "on_each_pair's_order": {"agree": 1, "disagree": 0}, "mean_difference": 0.0, "mean_absolute_difference_as_percent_of_the_mean_size": 4.2, "mean_absolute_difference_in_changes_between_members_as_percent_of_their_mean_size": 8.8}, "RPBE against r²SCAN": {"on_each_member's_sign": {"agree": 2, "disagree": 0}, "on_each_pair's_order": {"agree": 1, "disagree": 0}, "mean_difference": -0.275, "mean_absolute_difference_as_percent_of_the_mean_size": 10.5, "mean_absolute_difference_in_changes_between_members_as_percent_of_their_mean_size": 7.6}}}, {"quantity": "segregation energy of the lowest state, in eV (negative where it's bound)", "methods_and_checks": ["r²SCAN forms and saddles in the DFT code, from a learned potential's search, with the other methods as single points on those structures, scaled to their own lattices. They're at 0 K, with one defect in a small periodic cell. Each activation energy counts from the lowest state in its own cell, so a boundary that binds the mover can have a higher one than the crystal and still carry more. H, B, C, N and O were made to travel only as interstitials. This sort missed its lab check, of activation energies in metals. Differences between guests in one metal were off by 0.41 eV, or 148% of their measured size. Differences between metals' self-diffusion were off by 0.50 eV, or 54% of their measured size. Most guests' measurements are of the triple product, which includes segregation, and were compared with the route's top over the guest in the perfect crystal. The median of three of our higher-energy boundaries stood for a polycrystal. Each was taken in its easiest direction, though a real polycrystal needs the harder ones too."], "members": [{"member": "Cu (fcc)", "note": "For Pt in place of Cu, with one Cu vacancy, at the boundary: in this narrow cell it can travel through its periodic image, by a closed row of displaced atoms or by leaving a part of itself behind, which is no lone defect's route. Such forms, and the hops whose proposed paths do so, were set aside. For Pt as an interstitial, or on a site beside an interstitial Cu atom, at the boundary: in its lowest form the two sides have sheared by 0.6 Å, which one defect couldn't do to a wide boundary, so its energy depends on the cell's coverage.", "r²SCAN": -0.13, "PBEsol": -0.13, "RPBE": -0.08}, {"member": "Mo (bcc)", "r²SCAN": -0.62, "PBEsol": -0.6, "RPBE": -0.58}], "agreement": {"margin": 0.05, "all methods": {"on_each_member's_sign": {"agree": 2, "disagree": 0}, "on_each_pair's_order": {"agree": 1, "disagree": 0}}, "PBEsol against r²SCAN": {"on_each_member's_sign": {"agree": 2, "disagree": 0}, "on_each_pair's_order": {"agree": 1, "disagree": 0}, "mean_difference": 0.01, "mean_absolute_difference_as_percent_of_the_mean_size": 2.7, "mean_absolute_difference_in_changes_between_members_as_percent_of_their_mean_size": 4.1}, "RPBE against r²SCAN": {"on_each_member's_sign": {"agree": 2, "disagree": 0}, "on_each_pair's_order": {"agree": 1, "disagree": 0}, "mean_difference": 0.045, "mean_absolute_difference_as_percent_of_the_mean_size": 12.0, "mean_absolute_difference_in_changes_between_members_as_percent_of_their_mean_size": 2.0}}}, {"quantity": "activation energy in the easiest direction less the perfect crystal's, in eV", "methods_and_checks": ["r²SCAN forms and saddles in the DFT code, from a learned potential's search, with the other methods as single points on those structures, scaled to their own lattices. They're at 0 K, with one defect in a small periodic cell. Each activation energy counts from the lowest state in its own cell, so a boundary that binds the mover can have a higher one than the crystal and still carry more. H, B, C, N and O were made to travel only as interstitials. This sort missed its lab check, of activation energies in metals. Differences between guests in one metal were off by 0.41 eV, or 148% of their measured size. Differences between metals' self-diffusion were off by 0.50 eV, or 54% of their measured size. Most guests' measurements are of the triple product, which includes segregation, and were compared with the route's top over the guest in the perfect crystal. The median of three of our higher-energy boundaries stood for a polycrystal. Each was taken in its easiest direction, though a real polycrystal needs the harder ones too."], "members": [{"member": "Cu (fcc)", "note": "For Pt in place of Cu, with one Cu vacancy, at the boundary: in this narrow cell it can travel through its periodic image, by a closed row of displaced atoms or by leaving a part of itself behind, which is no lone defect's route. Such forms, and the hops whose proposed paths do so, were set aside. For Pt as an interstitial, or on a site beside an interstitial Cu atom, at the boundary: in its lowest form the two sides have sheared by 0.6 Å, which one defect couldn't do to a wide boundary, so its energy depends on the cell's coverage.", "r²SCAN": -0.93, "PBEsol": -0.93, "RPBE": -0.85}, {"member": "Mo (bcc)", "r²SCAN": 0.02, "PBEsol": 0.09, "RPBE": 0.07}], "agreement": {"margin": 0.05, "all methods": {"on_each_member's_sign": {"agree": 1, "disagree": 0, "too_close_to_tell": 1}, "on_each_pair's_order": {"agree": 1, "disagree": 0}}, "PBEsol against r²SCAN": {"on_each_member's_sign": {"agree": 1, "disagree": 0, "too_close_to_tell": 1}, "on_each_pair's_order": {"agree": 1, "disagree": 0}, "mean_difference": 0.035, "mean_absolute_difference_as_percent_of_the_mean_size": 7.4, "mean_absolute_difference_in_changes_between_members_as_percent_of_their_mean_size": 7.4}, "RPBE against r²SCAN": {"on_each_member's_sign": {"agree": 1, "disagree": 0, "too_close_to_tell": 1}, "on_each_pair's_order": {"agree": 1, "disagree": 0}, "mean_difference": 0.065, "mean_absolute_difference_as_percent_of_the_mean_size": 13.7, "mean_absolute_difference_in_changes_between_members_as_percent_of_their_mean_size": 3.2}}}, {"quantity": "activation energy of that mover's dilute flux in the easiest direction less the perfect crystal's, in eV (with the segregation energy counted)", "methods_and_checks": ["r²SCAN forms and saddles in the DFT code, from a learned potential's search, with the other methods as single points on those structures, scaled to their own lattices. They're at 0 K, with one defect in a small periodic cell. Each activation energy counts from the lowest state in its own cell, so a boundary that binds the mover can have a higher one than the crystal and still carry more. H, B, C, N and O were made to travel only as interstitials. This sort missed its lab check, of activation energies in metals. Differences between guests in one metal were off by 0.41 eV, or 148% of their measured size. Differences between metals' self-diffusion were off by 0.50 eV, or 54% of their measured size. Most guests' measurements are of the triple product, which includes segregation, and were compared with the route's top over the guest in the perfect crystal. The median of three of our higher-energy boundaries stood for a polycrystal. Each was taken in its easiest direction, though a real polycrystal needs the harder ones too."], "members": [{"member": "Cu (fcc)", "note": "For Pt in place of Cu, with one Cu vacancy, at the boundary: in this narrow cell it can travel through its periodic image, by a closed row of displaced atoms or by leaving a part of itself behind, which is no lone defect's route. Such forms, and the hops whose proposed paths do so, were set aside. For Pt as an interstitial, or on a site beside an interstitial Cu atom, at the boundary: in its lowest form the two sides have sheared by 0.6 Å, which one defect couldn't do to a wide boundary, so its energy depends on the cell's coverage.", "r²SCAN": -1.07, "PBEsol": -1.07, "RPBE": -0.93}, {"member": "Mo (bcc)", "r²SCAN": -0.6, "PBEsol": -0.51, "RPBE": -0.51}], "agreement": {"margin": 0.05, "all methods": {"on_each_member's_sign": {"agree": 2, "disagree": 0}, "on_each_pair's_order": {"agree": 1, "disagree": 0}}, "PBEsol against r²SCAN": {"on_each_member's_sign": {"agree": 2, "disagree": 0}, "on_each_pair's_order": {"agree": 1, "disagree": 0}, "mean_difference": 0.045, "mean_absolute_difference_as_percent_of_the_mean_size": 5.4, "mean_absolute_difference_in_changes_between_members_as_percent_of_their_mean_size": 19.1}, "RPBE against r²SCAN": {"on_each_member's_sign": {"agree": 2, "disagree": 0}, "on_each_pair's_order": {"agree": 1, "disagree": 0}, "mean_difference": 0.115, "mean_absolute_difference_as_percent_of_the_mean_size": 13.8, "mean_absolute_difference_in_changes_between_members_as_percent_of_their_mean_size": 10.6}}}]}